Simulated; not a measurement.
{"material": "P4/mmm MnPt(001) on Pnma Sb₂Se₃(100)", "family": "metals on semiconductors and insulators", "design": {"substrate": "Sb2Se3", "film": "MnPt", "fit": 1}, "method": "One abrupt interface between two stoichiometric slabs in vacuum, at 0 K, with the film strained to the substrate. Indices are on the axes of each space group's standard setting. Each crystal was relaxed beforehand in r²SCAN+rVV10 in VASP. The learned potential PET-MAD ranked its faces and endings, and with D3 chose the arrangement, and but for magnetic metals and some other magnets set the film's thinning and inner displacements and each slab's far face, which DFT holds as they are. r²SCAN+rVV10 in our DFT code (PAW, 480 eV, dipole correction) relaxed up to 6 Å on each side of the interface, and the same atoms of each slab alone, for up to three pairs of endings. The values are those of the pair with the highest work of separation less the cost of its two cuts, which is the potential's less what the bare slabs gain in DFT. Band edges are those of the unstrained bulk crystals in HSE06, plus any spin–orbit shift from r²SCAN in VASP, lined up by the atoms' potentials in each slab's middle, and followed to the interface along any field there.", "check_against_measurements": {"summary": "The barriers were compared with published measurements on 249 pairs, whatever face was measured and with a pair's two barriers related by its measured gap, and were 0.45 eV off for electrons and 0.53 for holes (root mean square), with the largest misses on wide gaps. Their differences between two substrates under one metal beat predicting none, though for electrons only narrowly without the gaps of over 5 eV, but those between two metals on one substrate didn't: they were 0.44 eV off against 0.38, though 70% of those measured at 0.2 eV or more had the right sign. The works were compared with those of 62 pairs, mostly from liquid drops on ceramics or glass and then raised by 28% (the median by which the solid metals' calculated surface energies exceed their liquids' measured surface tensions), and were 0.76 J/m² too high on average, most of all on nitrides, SiC and diamond, and their differences were worse than predicting none (1.04 against 0.54 J/m²). The dipole is unchecked. Where two metals' barriers were calculated to differ by 0.65 eV or more, the measured difference was typically a third of that, so a ranking of metals is the calculation's, and may not hold in real contacts. The 25 electron barriers that were calculated at 0.6 eV or less, with 1.5 eV or more for holes, were 0.5 eV too low on average. About a fifth of the library was added after this comparison: most of its magnets, ordered alloys and semimetals, every crystal of over 24 atoms, and those with Pr, Nd or a noble gas. Eleven electron barriers with those metals, seven of them Cr's, were then 0.77 eV off, or 0.43 without Cr on BN, which was 2.2 eV too low. Three more were stopped unfinished.", "properties": {"electron barrier": {"bar": "missed, with an error in a change of substrate of 0.63 eV, against a bar of 0.40 and 1.31 for predicting no change", "least_change_taken_as_resolved": "0.65 eV"}, "hole barrier": {"bar": "missed, with an error in a change of substrate of 0.80 eV, against a bar of 0.40 and 1.71 for predicting no change", "least_change_taken_as_resolved": "0.8 eV"}}, "failed": {"a barrier's change between two metals on one substrate": "an error of 0.44 eV, against a bar of 0.40 and 0.38 for predicting no change", "work of separation": "an error in a change of 1.04 J/m², against a bar of 0.45 and 0.54 for predicting no change"}}, "known_limit": "Against measurements of liquid metals on crystals with a gap, this method's works of separation did worse than predicting no change. They are those of ideal, clean faces, and can be many times the measured ones, above all on diamond, SiC and nitrides.", "warnings": ["r²SCAN often makes a magnetic metal's moments too large, as it may MnPt's.", "Nothing tests how far the two crystals would react in time, or whether this interface could be grown. Other faces, endings or oxygen contents can give very different values."], "caution": "Some of these results are doubtful; see the notes after them.", "substrate": {"formula": "Sb2Se3", "space_group": "Pnma", "lattice_lengths_A": [11.993, 3.991, 11.636], "face": "(100)", "cells_in_the_ending": 1, "outer_planes_before_relaxing": "Se, SbSe at 0.9 Å, SbSe at 2.0 Å, SbSe at 3.0 Å", "on_the_relaxed_bare_face": "each element's outermost atom lies at a depth of 0.0 Å for Se and 0.9 Å for Sb", "hse06_gap_eV": 1.34, "r2scan_rvv10_gap_without_spin_orbit_coupling_eV": 1.12, "spin_orbit_coupling_included": true, "bare_ionisation_energy_eV": 5.47, "bare_electron_affinity_eV": 4.13}, "film": {"formula": "MnPt", "space_group": "P4/mmm", "lattice_lengths_A": [2.826, 2.826, 3.649], "face": "(001)", "cells_in_the_ending": 1, "outer_planes_before_relaxing": "Mn₂, Pt₂ at 1.8 Å", "on_the_relaxed_bare_face": "each element's outermost atom lies at a depth of 0.0 Å for Mn and 1.8 Å for Pt", "note": "The lattice lengths are the unstrained crystal's, and the bare levels the strained film's.", "bare_work_function_eV": 4.63}, "fit": "3 cells of MnPt(001) on 1 of Sb₂Se₃(100), with [110] along [010], in 46.4 Å² and 88 atoms; the film is strained by −0.1% and −2.9% in the plane and +1.7% along its normal", "values": {"electron_barrier_eV": 0.07, "hole_barrier_eV": 1.27, "work_of_separation_J_per_m2": 1.63, "shortest_distance_across_A": 2.43, "interface_dipole_eV": 0.42}, "standard_errors": {"electron_barrier_eV": 0.2, "hole_barrier_eV": 0.2, "interface_dipole_eV": 0.2}, "definitions": {"electron_barrier_eV": "The substrate's conduction edge less the Fermi level.", "hole_barrier_eV": "The Fermi level less the substrate's valence edge.", "work_of_separation_J_per_m2": "The energy to part the interface into two relaxed slabs, with the film still strained.", "shortest_distance_across_A": "The shortest distance between an atom of the substrate and one of the film.", "interface_dipole_eV": "How far joining raises the film's levels against the substrate's, from where a common vacuum level puts them.", "standard_errors": "Rough allowances for tied endings, a field in a slab, charge in r²SCAN's bands or a semimetal's gap on the k-mesh. They aren't statistical, and leave out the method's own error."}, "search": ["the learned potential PET-MAD, with D3's dispersion, relaxed 32 placings of 2 pairs of endings, and has a work of separation of 3.16 J/m² for this one", "Sb₂Se₃ ends, before relaxing and in one cell of its face, in Se, SbSe at 0.9 Å, SbSe at 2.0 Å, SbSe at 3.0 Å", "MnPt ends, before relaxing and in one cell of its face, in Mn₂, Pt₂ at 1.8 Å", "the potential has no spin, and was given V in place of Mn", "in the search, magnetic MnPt kept its bulk's structure throughout"], "other_endings": [], "bonding": "shortest distance across 2.43 Å (Mn–Se, the film's atom first); contacts within 1.17 times their covalent radii and 0.7 Å of both atoms' shortest: Mn–Se 17.2 per nm² at 2.43–2.93 Å, Mn–Sb 8.6 per nm² at 2.58–3.17 Å", "magnetism": ["bulk MnPt is antiferromagnetic, with 4.0 µB on Mn, which came lowest from 6 collinear starts in VASP's r²SCAN before it was relaxed, by 72 meV for each magnetic atom; longer and non-collinear orders weren't tried, and the real crystal's may differ", "in our DFT code's spheres, which differ from VASP's, its magnetic atoms nearest the interface have 3.8 to 4.0 µB on Mn, against 4.2 µB on Mn at the bare face; inside the slab they have 4.0 µB on Mn", "MnPt's cells are counted as magnetic ones, and its slab's moments needn't cancel", "with spins started as in the bulk, the joined cell has 0.3 µB, and its parts 0.0"], "moments_of_the_structures_atoms_bohr_magnetons": [0.0, 0.0, 0.0, 0.0, 0.0, 0.0, 0.0, -0.0, 0.0, -0.0, 0.0, 0.0, 0.0, 0.0, 0.0, 0.0, 0.0, 0.0, 0.0, 0.0, -0.0, 0.0, 0.0, 0.0, 0.0, 0.0, 0.0, -0.0, 0.0, -0.0, -0.0, 0.01, -0.0, 0.0, 0.02, 0.02, 0.0, 0.03, -0.01, -0.01, -0.01, 0.01, 3.99, -3.99, -0.01, 0.01, 3.99, -3.99, -0.02, 0.02, 3.99, -3.97, -0.0, 0.04, 4.0, -3.96, -0.01, 0.01, 3.99, -3.99, -0.01, 0.01, 3.99, -3.99, -0.02, 0.01, 3.96, -3.95, -0.0, 0.03, 3.81, -3.89, -0.01, 0.01, 3.99, -3.99, -0.01, 0.01, 3.99, -3.99, -0.02, 0.02, 3.95, -3.97, -0.02, -0.0, 3.98, -3.77], "structure": {"cell_A": [[3.991, 0.0, 0.0], [0.0, 11.636, 0.0], [0.0, 0.0, 51.84]], "symbols": "Se Sb Se Se Sb Sb Se Se Sb Se Se Sb Se Se Sb Sb Se Se Sb Se Se Sb Se Se Sb Sb Se Se Sb Se Se Sb Se Se Sb Sb Se Se Sb Se Pt Pt Mn Mn Pt Pt Mn Mn Pt Pt Mn Mn Pt Pt Mn Mn Pt Pt Mn Mn Pt Pt Mn Mn Pt Pt Mn Mn Pt Pt Mn Mn Pt Pt Mn Mn Pt Pt Mn Mn Pt Pt Mn Mn Pt Pt Mn Mn", "substrate_atoms": 40, "positions_from_the_learned_potential_A": [[0.99, 2.22, 6.71], [2.99, 0.53, 7.58], [2.99, 5.28, 7.53], [1.0, 10.08, 8.71], [0.99, 4.04, 8.77], [2.99, 7.88, 9.69], [2.99, 1.49, 9.96], [0.99, 6.42, 10.79], [0.99, 11.21, 11.04], [2.99, 9.39, 11.86], [1.0, 3.57, 12.81], [2.99, 5.38, 13.59], [2.99, 0.63, 13.81], [1.0, 7.3, 14.7], [1.0, 2.0, 14.98], [2.99, 9.64, 15.7], [2.99, 4.33, 15.98], [1.0, 11.0, 16.87], [1.0, 6.26, 17.08], [2.99, 8.07, 17.86], [1.0, 2.25, 18.81], [2.99, 0.44, 19.59], [2.99, 5.18, 19.8], [1.0, 10.15, 20.69], [1.0, 3.82, 20.97], [2.99, 7.81, 21.69], [2.99, 1.49, 21.97], [1.0, 6.45, 22.86], [1.0, 11.2, 23.07], [2.99, 9.39, 23.85], [2.95, 3.94, 24.47], [0.97, 5.7, 25.66], [0.96, 10.71, 26.67], [2.96, 7.19, 26.93], [2.96, 2.29, 26.46], [2.95, 9.61, 28.02], [0.96, 3.49, 27.8], [0.93, 11.47, 30.53], [2.94, 5.15, 30.1], [0.94, 7.78, 30.49], [0.94, 7.56, 45.13], [2.93, 5.62, 45.13], [2.93, 7.56, 43.27], [0.94, 5.62, 43.27], [0.94, 7.56, 41.42], [2.93, 5.62, 41.42], [2.93, 7.56, 39.56], [0.94, 5.62, 39.56], [0.94, 7.56, 37.71], [2.93, 5.62, 37.71], [2.93, 7.56, 35.85], [0.94, 5.62, 35.85], [0.94, 7.56, 34.0], [2.93, 5.62, 34.0], [2.93, 7.56, 32.14], [0.94, 5.62, 32.14], [0.94, 3.68, 45.13], [2.93, 1.74, 45.13], [2.93, 3.68, 43.27], [0.94, 1.74, 43.27], [0.94, 3.68, 41.42], [2.93, 1.74, 41.42], [2.93, 3.68, 39.56], [0.94, 1.74, 39.56], [0.94, 3.68, 37.71], [2.93, 1.74, 37.71], [2.93, 3.68, 35.85], [0.94, 1.74, 35.85], [0.94, 3.68, 34.0], [2.93, 1.74, 34.0], [2.93, 3.68, 32.14], [0.94, 1.74, 32.14], [0.94, 11.44, 45.13], [2.93, 9.5, 45.13], [2.93, 11.44, 43.27], [0.94, 9.5, 43.27], [0.94, 11.44, 41.42], [2.93, 9.5, 41.42], [2.93, 11.44, 39.56], [0.94, 9.5, 39.56], [0.94, 11.44, 37.71], [2.93, 9.5, 37.71], [2.93, 11.44, 35.85], [0.94, 9.5, 35.85], [0.94, 11.44, 34.0], [2.93, 9.5, 34.0], [2.93, 11.44, 32.14], [0.94, 9.5, 32.14]], "relaxed_positions_A": [[0.99, 2.22, 6.71], [2.99, 0.53, 7.58], [2.99, 5.28, 7.53], [1.0, 10.08, 8.71], [0.99, 4.04, 8.77], [2.99, 7.88, 9.69], [2.99, 1.49, 9.96], [0.99, 6.42, 10.79], [0.99, 11.21, 11.04], [2.99, 9.39, 11.86], [1.0, 3.57, 12.81], [2.99, 5.38, 13.59], [2.99, 0.63, 13.81], [1.0, 7.3, 14.7], [1.0, 2.0, 14.98], [2.99, 9.64, 15.7], [2.99, 4.33, 15.98], [1.0, 11.0, 16.87], [1.0, 6.26, 17.08], [2.99, 8.07, 17.86], [1.0, 2.25, 18.81], [2.99, 0.44, 19.59], [2.99, 5.18, 19.8], [1.0, 10.15, 20.69], [1.0, 3.82, 20.97], [2.99, 7.81, 21.69], [2.99, 1.49, 21.97], [1.0, 6.45, 22.86], [1.0, 11.2, 23.07], [2.99, 9.39, 23.85], [2.96, 3.9, 24.52], [0.97, 5.64, 25.83], [0.96, 10.62, 26.72], [2.96, 7.07, 27.12], [2.95, 2.24, 26.46], [2.96, 9.59, 28.15], [0.96, 3.55, 27.86], [0.94, 11.66, 30.5], [2.94, 4.98, 30.07], [0.94, 7.94, 30.36], [0.94, 7.56, 45.1], [2.93, 5.62, 45.1], [2.93, 7.56, 43.24], [0.94, 5.62, 43.24], [0.94, 7.56, 41.39], [2.93, 5.62, 41.39], [2.93, 7.56, 39.53], [0.94, 5.62, 39.53], [0.94, 7.56, 37.68], [2.93, 5.62, 37.68], [2.93, 7.56, 35.8], [0.94, 5.65, 35.81], [0.94, 7.57, 33.92], [2.93, 5.65, 33.9], [2.94, 7.54, 31.94], [0.94, 5.5, 31.99], [0.94, 3.68, 45.1], [2.93, 1.74, 45.1], [2.93, 3.68, 43.24], [0.94, 1.74, 43.24], [0.94, 3.68, 41.39], [2.93, 1.74, 41.39], [2.93, 3.68, 39.53], [0.94, 1.74, 39.53], [0.94, 3.68, 37.68], [2.93, 1.74, 37.68], [2.93, 3.71, 35.84], [0.94, 1.75, 35.86], [0.94, 3.7, 34.01], [2.93, 1.73, 34.02], [2.93, 3.58, 32.25], [0.94, 1.82, 32.19], [0.94, 11.44, 45.1], [2.93, 9.5, 45.1], [2.93, 11.44, 43.24], [0.94, 9.5, 43.24], [0.94, 11.44, 41.39], [2.93, 9.5, 41.39], [2.93, 11.44, 39.53], [0.94, 9.5, 39.53], [0.94, 11.44, 37.68], [2.93, 9.5, 37.68], [2.93, 11.41, 35.84], [0.94, 9.47, 35.82], [0.94, 11.44, 34.04], [2.93, 9.49, 33.89], [2.93, 11.51, 32.12], [0.94, 9.62, 32.11]], "largest_force_eV_per_A": 0.064}, "notes_on_the_results": {"warnings": ["The Fermi level has reached r²SCAN's own conduction band, whose carriers hold it back, so the barriers are less sure. The edges are read just behind the relaxed atoms.", "The joined cell has rearranged, moving an atom of Se in Sb₂Se₃ by 2.8 Å, and another search could end elsewhere.", "The crystals have begun to react or mix, and the values include that. These atoms have lost at least half of their shortest bonds to their own crystal, and are bonded to the other: 1 Se of Sb₂Se₃ (from Sb to Mn) and 1 Sb of Sb₂Se₃ (from Se to Mn)."]}, "run_times": ["structure search with the learned potential PET-MAD and D3 (88 atoms): 312 s on 16 vCPUs (AMD EPYC).", "r²SCAN+rVV10 potentials and edges of a bulk crystal in our DFT code (20 atoms): 27 s on 16 vCPUs (AMD EPYC).", "HSE06 band edges of a bulk crystal in our DFT code (20 atoms): 43 s on 16 vCPUs (AMD EPYC).", "r²SCAN+rVV10 relaxation of a slab in our DFT code, 3 runs (40 to 88 atoms): 56 to 1,436 s each on 16 vCPUs (AMD EPYC, Intel Xeon).", "r²SCAN+rVV10 single point of a slab in our DFT code (88 atoms): 314 s on 60 vCPUs (Intel Xeon).", "r²SCAN+rVV10 single point of a slab in our DFT code, 2 runs (40 to 48 atoms): 58 to 209 s each on 16 vCPUs (AMD EPYC, Intel Xeon)."]}